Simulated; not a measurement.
{"film": "amorphous Ga–Zn oxide (Ga:Zn = 1:5)", "defect": "one Cl in place of an O", "series": "Cl atoms in place of O in amorphous Ga–Zn oxide (Ga:Zn = 1:5), from site to site", "method": "Plane-wave PAW DFT in our DFT code, at the one k-point (¼, ¼, ¼) and at the film's own fixed lattice. r²SCAN found the structures, with the middle of a smooth cutoff at 330 eV in the searches and then at 540 eV. HSE06, DD-PBE0 and HISS are single points at those structures, at 510 eV. DD-PBE0 has 1/ε∞ = 0.288 of exact exchange, by the film's calculated ε∞, and HISS is a double range-separated hybrid. An even number of electrons was relaxed without spin, and then tested for a lower magnetic state in r²SCAN, but not in the hybrids. \"HSE06, relaxed\" is no single point, but has each structure converged again in HSE06. At each charge DFT relaxed starting structures about the site. Where a first round of those gave a form of the wanted sort, with an even number of electrons, a learned potential proposed more. The lowest form of that sort was taken, which needn't be the lowest in the cell. Where hops were searched, it then settled, step by step, into any lower minimum that it reaches with its charge kept, either over less than 0.2 eV or, if that minimum is no hop away, by a way no higher than its lowest hop. The film wasn't annealed about it. At +1 it's the ion Cl⁻ at the chosen O's site, or within 2.5 Å of it. At −1, r²SCAN searched for a form that traps two further electrons on metals, of which one lies within 4.2 Å of that site or of the ion. Where there is none, or the level (+1/−1) lies over the conduction edge, it's a shallow donor as far as this search shows, and any such trap is at most metastable. Its starts had the ion at or beside its site, so that form and level are for an ion that has had no time to diffuse away. Parting into a neutral vacancy and a distant ion is often lower, and is estimated apart, where both were calculated. That adds the vacancy's formation energy to that of the added ion that is its cell's lowest in r²SCAN, with no interaction or barrier. Charge 0 wasn't searched, since all three traps of one electron that we tested gave it to the band in a larger cell. A hop moves the defect by over 1.5 Å, or changes which anions are bonded to each other. It keeps its charge all the way, and in r²SCAN has a barrier back of at least 0.15 eV. Ways on which the charge leaves for a band weren't aimed at, and don't count. A move of under 2.5 Å counts only if the ion both loses a metal and gains one. Changing places with an O was hardly searched. A hop may only cross the void that it's in, and leaving that can take several times as much, so the lowest doesn't show how mobile it is. Its hops were aimed at places between the film's atoms. Most leave its own site vacant, though an O may move in. Those by way of a second vacancy, which may be far lower, weren't searched. A hop's barrier is r²SCAN's highest saddle over the start, with no zero-point energy or correction for images. Where it has several, those within 0.1 eV of that one were tested too, and some lower ones, as where its prefactor is large. Its rate adds the waiting time over any of them that lengthens the wait by a quarter or more in some method. An untested one may still be the slowest. A rate is along that one way, and counts no time in any minimum but the start. A hop's end may fall further. A single hop may be undone, so these aren't the activation energies of diffusion. Climbing-image nudged elastic bands (NEBs) ran towards the likeliest neighbouring minima. A saddle was sought at each hump, and any that converged was relaxed down both sides, until saddles, or NEBs with no hump, joined the two ends, or a few rounds had run. The lowest hops found are given, with each sort of end in turn. Rates are from harmonic transition-state theory with quantum modes and no thermal expansion, times Skodje and Truhlar's tunnelling factor for a parabolic barrier. A prefactor is one saddle's rate divided by exp(−barrier/kT), so it includes the zero-point energy, which the barrier leaves out. Every method's rate has r²SCAN's prefactor, in which any other mode within 15 cm⁻¹ of zero counts as 15. The modes are the whole cell's, at the lower cutoff. Structures and charges are r²SCAN's. A way that was still unjoined after a few rounds of NEBs was dropped, unless those put it under every joined hop, in which case more were run. In, Ga and Zn count as bonded to O, F or N within 2.65, 2.35 and 2.5 Å, and to Cl within 0.35 more. Two anions are bonded within 2.1 Å, or 2.3 with Cl. A metal's count of O leaves out an added O₂. Its bond to O is broken or made if it passes that length by 0.15 Å on both sides.", "film's_making": "The film is modelled by 7 cubic, periodic and stoichiometric cells of 150 atoms, with no surface and no hydrogen of their own. A learned potential cooled each from a melt, at 30 K/ps from 1,900 to 700 K, at no pressure. Most compositions were cooled more slowly, but those like this one then tend to crystallise. 1 more of this film's cells was dropped for beginning to crystallise. r²SCAN relaxed the cells to zero pressure, though a cube keeps a shear stress of about 1 GPa, and aged them: it put a vacancy (neutral, and +2) or a proton at each O, or a hydride beside each metal atom, relaxed, undid that and relaxed again, and kept any form that was over 0.04 eV lower with no O–O or metal–metal bond. A wider search can still find lower ones. A sputtered or ALD film isn't made so, and its structure may differ.", "known_errors": "At 14 sites of seven such defects in two compositions, r²SCAN's search was repeated with about twice the starts and paths. Two, of F and Cl in an O's place, found lower starts and hadn't ended. Of the others' 14 lowest barriers, eight stayed within 0.05 eV, and six fell, by 3 to 23%, so a lower hop is often missed. Converged again in cells four times as large, in r²SCAN at the lower cutoff, 13 barriers moved by 0.06 eV (root mean square; 4% of their mean), and one of them by about 20%. Another, which moves 26 atoms, didn't converge there. At the same structures, 94 r²SCAN barriers, none of them O₂'s, differed in VASP by 0.05 eV (root mean square; 4% of their mean), and the oxide ion's by 9%. Against the RPA at the same structures, 131 barriers of F, Cl, N₂ and the oxide ion differed by 8% in r²SCAN, 4% in HSE06, 5% in DD-PBE0 and 14% in HISS (root mean squares, over their mean of 1.3 eV). These defects' prefactors weren't tested, and nor was the harmonic approximation.", "lab_check": "We know of no measured barrier or rate that is surely this defect's, so these values are unchecked.", "cell": {"atoms": "Ga12 Zn60 O78", "side_Å": 12.34, "film's_density_g/cm³": 5.27}, "site": "cell 5, site 117 (Zn4), an O that was chosen at random, apart from its cell's others", "charges": [{"charge": "+1", "start": {"it_is": "a chloride ion", "its_anions": [{"atom": "Cl", "its_metals_(and_how_many_O_each_has)": "Zn at 2.23 Å (3 O), Zn at 2.48 Å (4 O), Zn at 2.74 Å (4 O), Zn at 2.76 Å (4 O), Zn at 2.80 Å (4 O)", "Bader_charge_e": -0.65}]}, "search": "18 relaxations at neighbouring places, 5 NEBs and 5 saddles, some of which may be the same", "hops": [{"hop": "Cl moves to another place", "its_move_Å": 3.13, "its_metals": {"kept": "Zn2", "lost": "Zn3", "gained": "Zn"}, "from_its_site_at_the_start_and_the_end_Å": [0.3, 3.1], "an_O_ends_within_1_Å_of_where_it_was": false, "saddles_on_the_way": 1, "film's_change": {"furthest_move": "Cl by 3.13 Å", "move_over_0.5_Å": "1 Cl and 1 O", "bonds_made": "1 Zn–O"}, "saddle": {"its_unstable_mode_moves_most": "Cl", "its_anions": [{"atom": "Cl", "its_metals_(and_how_many_O_each_has)": "Zn at 2.30 Å (4 O), Zn at 2.37 Å (4 O), Zn at 2.41 Å (4 O), Zn at 2.69 Å (4 O)", "Bader_charge_e": -0.65}], "atoms_within_3.5_Å_of_the_moving_Cl_xyz": "Cl 0.00 0.00 0.00; Zn -0.21 -1.80 1.41; Zn -1.03 2.05 -0.58; Zn 2.13 0.97 0.57; Zn -2.40 -0.70 -0.98; O 1.04 2.48 -0.40; O -1.78 -2.12 0.23; O 2.65 -0.89 0.65; O -2.73 1.09 0.04; Ga 2.13 -2.04 -0.69; O 1.57 -1.53 -2.36; O 0.95 -3.17 0.24", "imaginary_wavenumber_cm⁻¹": 76}, "end": {"it_is": "a chloride ion", "its_anions": [{"atom": "Cl", "its_metals_(and_how_many_O_each_has)": "Zn at 2.41 Å (4 O), Zn at 2.42 Å (4 O), Zn at 2.74 Å (4 O)", "Bader_charge_e": -0.66}]}, "end_over_the_start_eV": {"r²SCAN": 1.71, "HSE06": 1.81, "DD-PBE0": 1.85, "HISS": 2.01, "HSE06, relaxed": 1.8}, "barrier_eV": {"r²SCAN": 2.09, "HSE06": 2.14, "DD-PBE0": 2.16, "HISS": 2.25, "HSE06, relaxed": 2.14}, "barrier's_range_across_methods": {"eV": 0.16, "percent_of_their_mean": 7}, "zero-point_change_eV": 0.01, "rates": {"100 °C": {"prefactor_THz": 2.5, "log10_of_the_rate_per_second": {"r²SCAN": -15.9, "HSE06": -16.5, "DD-PBE0": -16.8, "HISS": -18.0, "HSE06, relaxed": -16.5}, "range_in_decades": 2.2}, "250 °C": {"prefactor_THz": 2.6, "log10_of_the_rate_per_second": {"r²SCAN": -7.8, "HSE06": -8.2, "DD-PBE0": -8.4, "HISS": -9.3, "HSE06, relaxed": -8.2}, "range_in_decades": 1.5}, "400 °C": {"prefactor_THz": 2.7, "log10_of_the_rate_per_second": {"r²SCAN": -3.3, "HSE06": -3.6, "DD-PBE0": -3.8, "HISS": -4.4, "HSE06, relaxed": -3.6}, "range_in_decades": 1.2}}}]}], "note_on_the_runs": "A run of rough relaxations has up to four, with the time of all and the steps of the longest.", "run_times": ["rough r²SCAN relaxations of a search, in our DFT code, 5 runs (150 atoms): 317 to 947 s each on 4 vCPUs (AMD EPYC, AMD EPYC 9755, Intel Xeon).", "rough r²SCAN bands, with their saddles and descents, in our DFT code, 5 runs (150 atoms): 341 to 11,044 s each on 4 vCPUs (AMD EPYC, Intel Xeon).", "r²SCAN saddle search and single point, in our DFT code (150 atoms): 200 s on 8 vCPUs (AMD EPYC).", "single points in HSE06, DD-PBE0, HISS, with the search for lower states, in our DFT code, 2 runs (150 atoms): 36 to 37 s each on one H100.", "HSE06 saddle search and single point, in our DFT code (150 atoms): 23 s on one H100.", "r²SCAN relaxation and single point, in our DFT code (150 atoms): 237 s on 8 vCPUs (Intel Xeon).", "HSE06 relaxation and single point, in our DFT code (150 atoms): 19 s on one H100.", "the whole cell's rough r²SCAN force constants, by finite differences, in our DFT code, 2 runs (150 atoms): 133 to 134 s each on one H100."]}